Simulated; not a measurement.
{"formula": "Ti5Si3O", "space_group": "P6_3/mcm", "property": "Bader charges", "method": {"name": "r²SCAN, with Bader's analysis of the density", "program": "our DFT code", "known_error": "In our tests on over 100 crystals, our DFT code's and VASP's mean charges of an element differed by 0.01 e in the median, and by about 0.3 e at most, in perchlorates, where our DFT code's match a calculation with all the electrons."}, "notes": ["Sites are numbered by element in the order of the structure's list, and are given only where an element's atoms differ by 0.05 e or more.", "A Bader charge is not an oxidation state: in a salt it's usually smaller, and in an alloy it also counts how the atoms share the space.", "Our own script averages the atoms' charges, and gives any maximum of the density on a bond between two like atoms of a non-metal or metalloid to those atoms.", "Electrons between the atoms, as in an electride, count as an atom's unless the density has a maximum there."], "structure": {"cell": {"a": 7.408, "c": 5.119}, "sites": [["Ti", "4d", "1/3", "2/3", 0], ["Ti", "6g", 0.2373, 0, 0.25], ["Si", "6g", 0.5923, 0, 0.25], ["O", "2b", 0, 0, 0]], "relaxed_in": "r²SCAN", "starting_structure": "a guess, made by putting other elements into another crystal's structure, and relaxing or resizing it with learned potentials"}, "values": {"mean_charges_e": {"Ti": 1.29, "Si": -1.68, "O": -1.41}, "charges_of_unlike_sites_e": {"Ti1": 1.13, "Ti2": 1.4}, "mean_basin_volumes_Å3": {"Ti": 10.0, "Si": 20.5, "O": 10.0}}, "ground_state": {"method": "r²SCAN", "program": "our DFT code", "energy_above_hull_meV_per_atom": 0, "magnetic_order": "none"}, "run_times": {"this_property": ["Our DFT code, r²SCAN single point with Bader charges (18 atoms, 490 k-points): 30 s on 4 vCPUs (AMD EPYC)."]}}